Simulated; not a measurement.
{"subject": "Diffusion of Al along the coincidence interface of Ir(111) with Ti-terminated TiN(111)", "series": ["Solutes and the host's own atoms diffusing along the coincidence interface of Ir(111) with Ti-terminated TiN(111), in which the moving element changes", "Diffusion of Al along interfaces of Ir (fcc), in which the liner or cap changes"], "method": "Plane-wave PAW r²SCAN, at a cutoff of 570 eV, with no spin–orbit coupling, zero-point energy, tunnelling or entropy. The periodic cell has 187 sites and one defect, 10.9 Å from its images. Its size is fixed, as are the atoms at its second interface, 13.4 Å away through the Ir and 9.4 Å on the other side. The perfect crystal's cell has 108 sites, and meshes that are about as dense. A learned potential proposed the defect's forms and the hops between them, some of several atoms at once, from 4.5 Å into the Ir, where heights are negative, to 1.0 Å beyond the interface. The guest wasn't tried on the sites of the TiN or inside that, where it may lie lower. An optimiser of ours then relaxed on r²SCAN's forces the forms that might be lowest, and the forms and saddles of the lowest routes, aiming at 0.03 eV/Å, on 4 k-points and with a Gaussian smearing of 0.25 eV. Those runs had no spin. It passed by those of the host's hops that the potential, corrected by the case's DFT results, put about 0.3 eV or more under their route's top. Hops in which atoms pass from site to site in a ring round the cell were left out. Each relaxed hop was traced from end to end, in steps that move no atom by more than about 1 Å, so a short one may have no points but its ends and its top. No frequencies were calculated. Each energy is a single point on 25 k-points, with a search for lower electronic states, extrapolated from a smearing of 0.15 eV. There the program solves a few k-points and interpolates to the rest, and the search's trials take a coarser mesh. The other methods are such single points on r²SCAN's deciding structures, on 25 k-points, scaled to their own volume of Ir: PBEsol (480 eV, lengths × 0.9959) and RPBE (480 eV, lengths × 1.011). Lengths, charges and moments are r²SCAN's. A route is a chain of hops that carries Al on without end, at least partly along the named direction, and its migration barrier is its highest point over that defect's lowest form. A guest and its vacancy or extra atom travel together, within about half the cell's width, so routes on which they part are left out. Each activation energy counts from the lowest state in its own cell, so where the interface binds the mover it can have a higher one than the crystal and still carry more. An activation energy adds the cost of forming that defect from the lowest state of Al in the same cell, with the host's atoms taken from or given to the perfect crystal.", "known_errors": "In random cases without a gap, a second search, twice as hard and on another potential, changed the easiest direction's value by 0.03 eV on average (2% of the mean value), and by over 0.1 eV in 4 of 32, and the other direction's by 0.02 eV on average (1% of the mean value), and by over 0.1 eV in 3 of 32. In tests, mostly of metals' grain boundaries, a new search in a cell of about twice the area changed the easiest direction's value by 0.15 eV on average (8% of the mean value), and by over 0.1 eV in 7 of 12, and the other direction's by 0.13 eV on average (6% of the mean value), and by over 0.1 eV in 3 of 11. One ordered boundary or interface at 0 K isn't a real one, which is more disordered and has many routes.", "lab_check": "This sort missed its lab check, of activation energies along wires' interfaces. Differences between liners or caps were off by 0.39 eV, or 128% of their measured size. Real liners and caps are often amorphous, and ours are crystals.", "clean_interface": {"method": "r²SCAN", "surface_cells_of_wire_and_partner": [16, 13], "angle_between_their_shortest_lattice_vectors_deg": 13.9, "wire_strain_percent": 0, "partner_principal_strains_percent": [0.8, 0.8], "wire_thickness_A": 13.4, "partner_thickness_A": 9.4, "wire_atoms_in_a_full_layer": 16, "wire_atoms_added_at_the_interface": 0, "wires_outer_layers": [{"atoms": 16, "spacing_from_the_partners_first_layer_A": 2.2}], "pairs_across_the_interface": {"Ir-N": {"shortest_A": 3.36}, "Ir-Ti": {"shortest_A": 2.41, "within_3.61_A": {"pairs_per_nm2": 46.9, "mean_A": 2.88}}}, "work_of_separation_J_m2": 5.85, "work_of_parting_one_layer_within_the_wire_J_m2": 3.65, "found_by": "learned potentials' searches over translations and the number of the wire's atoms, with the lowest forms relaxed in r²SCAN. The orientation and termination were chosen, and the interface was kept sharp."}, "doubts": ["Some of these results are doubtful; see the notes after them."], "in_the_perfect_crystal": [{"defect": "Al on a site", "searched": {"PET-MAD": {"starts": 5, "forms": 1}, "r²SCAN": {"forms": 1}}, "forms": [{"form": "A", "Al": {"neighbours_A": {"Ir": [2.71, 2.71, 2.71, 2.71, 2.71, 2.71, 2.71, 2.71, 2.71, 2.71, 2.71, 2.71]}, "next_atom_beyond_those_A": 3.83, "Voronoi_volume_A3": 14.1, "from_the_nearest_Ir_site_A": 0.0, "Bader_charge_e": 2.32}, "over_the_lowest_form_eV": {"r²SCAN": 0.0}}], "lowest_form_over_the_lowest_state_of_Al_here_eV": {"r²SCAN": 0.0, "PBEsol": 0.0, "RPBE": 0.0}}, {"defect": "Al in place of Ir, with one Ir vacancy", "searched": {"PET-MAD": {"starts": 20, "forms": 4, "paths": 6}, "r²SCAN": {"forms": 3, "paths": 2}}, "forms": [{"form": "A", "Al": {"neighbours_A": {"Ir": [2.69, 2.69, 2.69, 2.69, 2.71, 2.71, 2.71, 2.73, 2.73, 2.73, 2.73, 2.78]}, "next_atom_beyond_those_A": 3.79, "Voronoi_volume_A3": 14.2, "from_the_nearest_Ir_site_A": 0.05, "Bader_charge_e": 2.32}, "emptiest_Ir_site_before_it_was_emptied": {"neighbours_A": {"Ir": [2.72, 2.72, 2.72, 2.72, 2.72, 2.72, 2.72, 2.72, 2.72, 2.72, 2.72, 2.72]}, "next_atom_beyond_those_A": 3.84, "Voronoi_volume_A3": 14.2}, "nearest_atom_to_that_site_now_A": 2.67, "Al_to_that_A": 5.38, "over_the_lowest_form_eV": {"r²SCAN": 0.0}}, {"form": "B", "Al": {"neighbours_A": {"Ir": [2.65, 2.65, 2.65, 2.65, 2.69, 2.7, 2.77, 2.77, 2.77, 2.77, 2.81]}, "next_atom_beyond_those_A": 3.72, "Voronoi_volume_A3": 15.4, "from_the_nearest_Ir_site_A": 0.12, "Bader_charge_e": 2.27}, "emptiest_Ir_site_before_it_was_emptied": {"neighbours_A": {"Ir": [2.72, 2.72, 2.72, 2.72, 2.72, 2.72, 2.72, 2.72, 2.72, 2.72, 2.72, 2.72]}, "next_atom_beyond_those_A": 3.84, "Voronoi_volume_A3": 14.2}, "nearest_atom_to_that_site_now_A": 2.6, "Al_to_that_A": 2.6, "over_the_lowest_form_eV": {"r²SCAN": 0.11}}], "lowest_form_over_the_lowest_state_of_Al_here_eV": {"r²SCAN": 1.61, "PBEsol": 1.85, "RPBE": 1.52}, "main_hops": [{"hop": 1, "between_forms": ["B", "B"], "atoms_that_move_A": [["Al", 2.48]], "Al_at_the_top": {"neighbours_A": {"Ir": [2.42, 2.42, 2.42, 2.42]}, "next_atom_beyond_those_A": 2.98, "Voronoi_volume_A3": 17.5, "Bader_charge_e": 2.24}, "top_over_its_two_ends_eV": {"r²SCAN": [0.69, 0.69]}, "top_over_the_lowest_form_eV": {"r²SCAN": 0.81}}, {"hop": 2, "between_forms": ["B", "B"], "atoms_that_move_A": [["Ir", 2.68]], "Ir_at_the_top": {"neighbours_A": {"Al": [2.41], "Ir": [2.46, 2.5, 2.58, 2.8, 2.8, 3.06, 3.07]}, "next_atom_beyond_those_A": 3.48, "Voronoi_volume_A3": 17.8, "Bader_charge_e": -0.36}, "top_over_its_two_ends_eV": {"r²SCAN": [2.39, 2.39]}, "top_over_the_lowest_form_eV": {"r²SCAN": 2.5}}], "lowest_route_in_any_direction": {"hops_in_a_repeat": 4, "repeat_A": 2.72, "highest_hop": 2, "migration_barrier_eV": {"r²SCAN": 2.5, "PBEsol": 2.6, "RPBE": 2.33}}}, {"defect": "Al as an interstitial, or on a site beside an interstitial Ir atom", "not_calculated": "The learned potential put this defect's forms, and any routes that it found, over 1 eV above another's."}], "at_the_interface": [{"defect": "Al on a site", "searched": {"PET-MAD": {"starts": 28, "forms": 12}, "r²SCAN": {"forms": 6}}, "forms": [{"form": "A", "Al": {"height_A": -3.31, "neighbours_A": {"Ir": [2.69, 2.7, 2.7, 2.7, 2.71, 2.72, 2.74, 2.74, 2.75, 2.76, 2.77, 2.78]}, "next_atom_beyond_those_A": 3.79, "Voronoi_volume_A3": 14.4, "from_the_nearest_Ir_site_A": 0.05, "Bader_charge_e": 2.27}, "over_the_lowest_form_eV": {"r²SCAN": 0.0}}, {"form": "B", "Al": {"height_A": -3.29, "neighbours_A": {"Ir": [2.68, 2.7, 2.7, 2.71, 2.72, 2.74, 2.74, 2.75, 2.77, 2.78, 2.78, 2.78]}, "next_atom_beyond_those_A": 3.74, "Voronoi_volume_A3": 14.5, "from_the_nearest_Ir_site_A": 0.06, "Bader_charge_e": 2.26}, "over_the_lowest_form_eV": {"r²SCAN": 0.05}}, {"form": "C", "Al": {"height_A": -3.37, "neighbours_A": {"Ir": [2.62, 2.66, 2.67, 2.7, 2.71, 2.73, 2.74, 2.75, 2.75, 2.76, 2.78, 2.83]}, "next_atom_beyond_those_A": 3.79, "Voronoi_volume_A3": 14.3, "from_the_nearest_Ir_site_A": 0.03, "Bader_charge_e": 2.28}, "over_the_lowest_form_eV": {"r²SCAN": 0.07}}], "lowest_form_over_the_lowest_state_of_Al_here_eV": {"r²SCAN": 0.0, "PBEsol": 0.0, "RPBE": 0.0}}, {"defect": "Al in place of Ir, with one Ir vacancy", "searched": {"PET-MAD": {"starts": 292, "forms": 285, "paths": 796}, "r²SCAN": {"forms": 33, "paths": 16, "further_tops_looked_at": 24}}, "forms": [{"form": "A", "Al": {"height_A": -3.31, "neighbours_A": {"Ir": [2.67, 2.68, 2.71, 2.71, 2.71, 2.73, 2.74, 2.74, 2.77, 2.78, 2.78, 2.78]}, "next_atom_beyond_those_A": 3.74, "Voronoi_volume_A3": 14.4, "from_the_nearest_Ir_site_A": 0.06, "Bader_charge_e": 2.28}, "emptiest_Ir_site_before_it_was_emptied": {"height_A": -3.42, "neighbours_A": {"Ir": [2.68, 2.68, 2.68, 2.69, 2.69, 2.69, 2.72, 2.72, 2.72, 2.74, 2.74, 2.74]}, "next_atom_beyond_those_A": 3.82, "Voronoi_volume_A3": 14.0}, "nearest_atom_to_that_site_now_A": 2.55, "Al_to_that_A": 5.4, "over_the_lowest_form_eV": {"r²SCAN": 0.0}}, {"form": "B", "Al": {"height_A": -3.47, "neighbours_A": {"Ir": [2.59, 2.59, 2.63, 2.65, 2.68, 2.7, 2.73, 2.76, 2.76, 2.79, 2.79]}, "next_atom_beyond_those_A": 3.72, "Voronoi_volume_A3": 14.9, "from_the_nearest_Ir_site_A": 0.09, "Bader_charge_e": 2.26}, "emptiest_Ir_site_before_it_was_emptied": {"height_A": -3.38, "neighbours_A": {"Ir": [2.69, 2.7, 2.7, 2.71, 2.71, 2.72, 2.72, 2.72, 2.74, 2.75, 2.75, 2.76]}, "next_atom_beyond_those_A": 3.77, "Voronoi_volume_A3": 14.3}, "nearest_atom_to_that_site_now_A": 2.46, "Al_to_that_A": 2.66, "over_the_lowest_form_eV": {"r²SCAN": 0.47}}, {"form": "C", "Al": {"height_A": -1.64, "neighbours_A": {"Ir": [2.44, 2.47, 2.53, 2.57, 2.75, 2.78, 2.85, 2.87], "Ti": [2.76]}, "next_atom_beyond_those_A": 3.49, "Voronoi_volume_A3": 16.0, "from_the_nearest_Ir_site_A": 0.44, "Bader_charge_e": 2.04}, "emptiest_Ir_site_before_it_was_emptied": {"height_A": -3.42, "neighbours_A": {"Ir": [2.68, 2.68, 2.68, 2.69, 2.69, 2.69, 2.72, 2.72, 2.72, 2.74, 2.74, 2.74]}, "next_atom_beyond_those_A": 3.82, "Voronoi_volume_A3": 14.0}, "nearest_atom_to_that_site_now_A": 2.29, "Al_to_that_A": 2.29, "over_the_lowest_form_eV": {"r²SCAN": 0.75}}, {"form": "D", "Al": {"height_A": -3.38, "neighbours_A": {"Ir": [2.61, 2.66, 2.68, 2.7, 2.7, 2.7, 2.75, 2.75, 2.75, 2.76, 2.79, 2.82]}, "next_atom_beyond_those_A": 3.79, "Voronoi_volume_A3": 14.2, "from_the_nearest_Ir_site_A": 0.04, "Bader_charge_e": 2.28}, "emptiest_Ir_site_before_it_was_emptied": {"height_A": -1.09, "neighbours_A": {"Ti": [2.52, 2.83], "Ir": [2.65, 2.7, 2.71, 2.73, 2.75, 2.76, 2.76, 2.79, 2.82]}, "next_atom_beyond_those_A": 3.17, "Voronoi_volume_A3": 14.7}, "nearest_atom_to_that_site_now_A": 2.42, "Al_to_that_A": 3.83, "over_the_lowest_form_eV": {"r²SCAN": 0.98}}, {"form": "E", "Al": {"height_A": -3.38, "neighbours_A": {"Ir": [2.62, 2.65, 2.67, 2.7, 2.71, 2.72, 2.73, 2.73, 2.74, 2.77, 2.77, 2.86]}, "next_atom_beyond_those_A": 3.77, "Voronoi_volume_A3": 14.3, "from_the_nearest_Ir_site_A": 0.03, "Bader_charge_e": 2.27}, "emptiest_Ir_site_before_it_was_emptied": {"height_A": -1.05, "neighbours_A": {"Ir": [2.7, 2.7, 2.7, 2.77, 2.77, 2.77, 2.79, 2.79, 2.79], "Ti": [2.74, 2.74, 2.74]}, "next_atom_beyond_those_A": 3.36, "Voronoi_volume_A3": 14.7}, "nearest_atom_to_that_site_now_A": 2.63, "Al_to_that_A": 4.79, "over_the_lowest_form_eV": {"r²SCAN": 1.3}}], "lowest_form_over_the_lowest_state_of_Al_here_eV": {"r²SCAN": 1.16, "PBEsol": 1.45, "RPBE": 1.11}, "main_hops": [{"hop": 1, "between_forms": ["B", "C"], "atoms_that_move_A": [["Ir", 2.54], ["Al", 2.31]], "Al_at_the_top": {"height_A": -3.51, "neighbours_A": {"Ir": [2.5, 2.57, 2.63, 2.63, 2.64, 2.65, 2.67, 2.7, 2.72, 2.81, 2.84]}, "next_atom_beyond_those_A": 3.71, "Voronoi_volume_A3": 13.9, "Bader_charge_e": 2.27}, "top_over_its_two_ends_eV": {"r²SCAN": [1.53, 1.25]}, "top_over_the_lowest_form_eV": {"r²SCAN": 2.0}}, {"hop": 2, "between_forms": ["one that isn't listed", "one that isn't listed"], "atoms_that_move_A": [["Ir", 2.63]], "Ir_at_the_top": {"height_A": -0.84, "neighbours_A": {"Ti": [2.41, 2.6, 2.61], "Ir": [2.54, 2.62, 2.66]}, "next_atom_beyond_those_A": 3.15, "Voronoi_volume_A3": 17.7, "Bader_charge_e": -0.83}, "top_over_the_lowest_form_eV": {"r²SCAN": 2.58}}, {"hop": 3, "between_forms": ["one that isn't listed", "one that isn't listed"], "atoms_that_move_A": [["Ir", 2.8]], "Ir_at_the_top": {"height_A": -2.27, "neighbours_A": {"Ir": [2.51, 2.53, 2.54, 2.55, 2.79, 2.83, 2.89, 3.02]}, "next_atom_beyond_those_A": 3.28, "Voronoi_volume_A3": 17.5, "Bader_charge_e": -0.05}, "top_over_the_lowest_form_eV": {"r²SCAN": 2.61}}, {"hop": 4, "between_forms": ["one that isn't listed", "one that isn't listed"], "atoms_that_move_A": [["Ir", 2.86]], "Ir_at_the_top": {"height_A": -2.3, "neighbours_A": {"Ir": [2.49, 2.55, 2.57, 2.79, 2.86, 2.92, 3.06], "Al": [2.5]}, "next_atom_beyond_those_A": 3.29, "Voronoi_volume_A3": 17.7, "Bader_charge_e": -0.42}, "top_over_the_lowest_form_eV": {"r²SCAN": 2.61}}, {"hop": 5, "between_forms": ["D", "E"], "atoms_that_move_A": [["Ir", 2.66]], "Ir_at_the_top": {"height_A": -0.85, "neighbours_A": {"Ti": [2.41, 2.63, 2.63], "Ir": [2.53, 2.62, 2.65]}, "next_atom_beyond_those_A": 3.15, "Voronoi_volume_A3": 17.8, "Bader_charge_e": -0.82}, "top_over_its_two_ends_eV": {"r²SCAN": [1.66, 1.33]}, "top_over_the_lowest_form_eV": {"r²SCAN": 2.64}}], "lowest_route_along_[-101]": {"hops_in_a_repeat": 23, "repeat_A": {"[-101]": 5.44, "[1-21]": 9.42}, "highest_hop": 5, "migration_barrier_eV": {"r²SCAN": 2.64, "PBEsol": 2.69, "RPBE": 2.45}}, "lowest_route_along_[1-21]": {"hops_in_a_repeat": 23, "repeat_A": {"[-101]": 5.44, "[1-21]": 9.42}, "highest_hop": 5, "migration_barrier_eV": {"r²SCAN": 2.64, "PBEsol": 2.69, "RPBE": 2.45}}}, {"defect": "Al as an interstitial, or on a site beside an interstitial Ir atom", "not_calculated": "The learned potential put this defect's forms, and any routes that it found, over 1 eV above another's."}], "result": {"in the perfect crystal": {"carried_in_r²SCAN_by": "Al in place of Ir, with one Ir vacancy", "activation_energy_eV": {"r²SCAN": 4.11, "PBEsol": 4.45, "RPBE": 3.85}}, "along [-101]": {"carried_in_r²SCAN_by": "Al in place of Ir, with one Ir vacancy", "activation_energy_eV": {"r²SCAN": 3.8, "PBEsol": 4.14, "RPBE": 3.56}}, "along [1-21]": {"carried_in_r²SCAN_by": "Al in place of Ir, with one Ir vacancy", "activation_energy_eV": {"r²SCAN": 3.8, "PBEsol": 4.14, "RPBE": 3.56}}, "segregation_energy_eV_negative_if_bound": {"r²SCAN": -0.04, "PBEsol": -0.06, "RPBE": -0.05}, "easiest_top_over_the_lowest_state_in_the_perfect_crystal_eV": {"r²SCAN": 3.76, "PBEsol": 4.08, "RPBE": 3.51}, "easiest_direction_less_the_perfect_crystal_eV": {"r²SCAN": -0.31, "PBEsol": -0.31, "RPBE": -0.29}, "agreement": "The methods agree on the sign. In r²SCAN, PBEsol and RPBE the activation energy is lower along the interface. They span 0.02 eV, or 6% of the largest.", "with_the_segregation_energy_counted": {"about": "That difference plus the segregation energy is the change in the activation energy of the flux of Al, while it's dilute and in equilibrium with the perfect crystal. A strongly bound one soon fills its sites, and then gains less.", "easiest_direction_less_the_perfect_crystal_eV": {"r²SCAN": -0.35, "PBEsol": -0.36, "RPBE": -0.34}, "agreement": "The methods agree on the sign. In r²SCAN, PBEsol and RPBE that flux has a lower activation energy along the interface. They span 0.02 eV, or 6% of the largest."}, "log10_rates": {"about": "The common logarithm of (kT/h) exp(−E/kT), per second, with that activation energy as E. The prefactor is assumed, and entropies and correlation are left out, so it may be off by a few powers of ten.", "at_100_C": {"easiest direction": {"r²SCAN": -38.4, "PBEsol": -43.0, "RPBE": -35.2, "spread": 7.8}, "perfect crystal": {"r²SCAN": -42.6, "PBEsol": -47.2, "RPBE": -39.1, "spread": 8.1}}, "at_400_C": {"easiest direction": {"r²SCAN": -15.3, "PBEsol": -17.8, "RPBE": -13.5, "spread": 4.3}, "perfect crystal": {"r²SCAN": -17.6, "PBEsol": -20.2, "RPBE": -15.7, "spread": 4.5}}}}, "structures": {"of": "Al in place of Ir, with one Ir vacancy, at the interface, relaxed in r²SCAN", "cell_A": [[10.8748, 0.0, 0.0], [-5.4374, 9.4178, 0.0], [5.4374, -3.1393, 22.7769]], "interface_at_z_A": 11.39, "symbols": "N N N N N N N N N N N N N Ti Ti Ti Ti Ti Ti Ti Ti Ti Ti Ti Ti Ti Ir Ir Ir Ir Ir Ir Ir Ir Ir Ir Ir Ir Ir Ir Ir Ir Ti Ti Ti Ti Ti Ti Ti Ti Ti Ti Ti Ti Ti N N N N N N N N N N N N N Ti Ti Ti Ti Ti Ti Ti Ti Ti Ti Ti Ti Ti N N N N N N N N N N N N N Ti Ti Ti Ti Ti Ti Ti Ti Ti Ti Ti Ti Ti Ir Ir Ir Ir Ir Ir Ir Ir Ir Ir Ir Ir Ir Ir Ir Ir Ir Ir Ir Ir Ir Ir Ir Ir Ir Ir Ir Ir Ir Ir Ir Ir Ir Ir Ir Ir Ir Ir Ir Ir Ir Ir Ir Ir Ir Ir Ir Ir Ir Ir Ir Ir Ir Ir Ir Ir Ir Ir Ir Ir Ir Ir Ir Ir Ir Ir Ir Ir Ir Ir Ir Ir Ir Ir Ir Ir Ir Ir Al", "lowest_form_A": [[10.06, 3.41, 18.51], [12.15, 1.18, 18.54], [2.07, 4.09, 18.52], [14.24, -1.0, 18.51], [4.22, 1.89, 18.58], [4.96, 4.81, 18.58], [-0.0, 6.28, 18.48], [6.3, -0.26, 18.52], [7.12, 2.71, 18.58], [7.94, 5.58, 18.52], [8.32, -2.42, 18.51], [9.21, 0.51, 18.54], [11.26, -1.7, 18.54], [8.82, 2.23, 19.69], [10.87, -0.0, 19.68], [11.68, 2.86, 19.7], [12.95, -2.13, 19.7], [2.96, 0.66, 19.69], [3.66, 3.53, 19.69], [9.62, 5.13, 19.69], [5.07, -1.48, 19.69], [5.98, 1.4, 19.69], [6.66, 4.48, 19.69], [1.62, 5.77, 19.69], [8.0, -0.73, 19.7], [4.53, 6.53, 19.69], [-0.0, 6.28, 21.84], [4.01, -0.76, 21.88], [2.68, 1.65, 21.89], [1.41, 3.98, 21.88], [2.77, 6.32, 21.88], [6.72, -0.77, 21.88], [5.36, 1.6, 22.01], [4.14, 3.97, 22.01], [5.53, 6.27, 21.89], [9.54, -0.8, 21.83], [8.1, 1.49, 21.89], [6.81, 3.85, 22.01], [8.18, 6.21, 21.88], [12.23, -0.75, 21.83], [10.84, 1.55, 21.83], [9.53, 3.86, 21.88], [7.48, 7.2, 12.49], [9.61, 4.92, 12.42], [4.9, -1.37, 12.43], [0.89, 2.88, 12.5], [1.8, 5.86, 12.43], [7.93, -0.67, 12.49], [2.87, 0.75, 12.48], [3.81, 3.65, 12.49], [4.64, 6.55, 12.48], [10.88, -0.0, 12.5], [5.81, 1.47, 12.5], [6.68, 4.29, 12.49], [8.79, 2.12, 12.48], [-1.68, 6.72, 13.56], [0.45, 4.6, 13.57], [1.22, 7.51, 13.57], [2.54, 2.42, 13.68], [3.36, 5.32, 13.66], [9.6, -1.19, 13.64], [4.58, 0.25, 13.66], [5.43, 3.14, 13.7], [6.26, 6.0, 13.67], [12.54, -0.51, 13.64], [7.51, 0.99, 13.68], [8.36, 3.84, 13.66], [10.48, 1.69, 13.64], [7.95, 5.54, 14.83], [10.05, 3.38, 14.84], [-0.0, 6.28, 14.76], [12.14, 1.2, 14.86], [2.09, 4.11, 14.83], [2.92, 7.02, 14.84], [3.34, -0.98, 14.84], [4.18, 1.93, 14.86], [5.01, 4.83, 14.86], [11.28, -1.7, 14.87], [6.26, -0.24, 14.84], [7.11, 2.67, 14.86], [9.2, 0.5, 14.86], [9.62, 5.07, 16.06], [11.72, 2.9, 16.08], [1.66, 5.8, 16.06], [2.93, 0.71, 16.1], [3.76, 3.62, 16.11], [4.58, 6.52, 16.1], [5.01, -1.46, 16.06], [5.86, 1.45, 16.11], [6.69, 4.35, 16.11], [12.96, -2.19, 16.08], [7.94, -0.72, 16.08], [8.79, 2.19, 16.09], [10.87, -0.0, 16.09], [8.36, 3.88, 17.34], [10.47, 1.7, 17.31], [0.42, 4.59, 17.32], [12.55, -0.5, 17.31], [2.51, 2.4, 17.33], [3.33, 5.31, 17.34], [9.2, 6.75, 17.32], [4.61, 0.23, 17.34], [5.44, 3.14, 17.38], [6.26, 6.04, 17.33], [6.68, -1.93, 17.32], [7.54, 0.97, 17.33], [9.6, -1.2, 17.31], [-4.07, 8.65, 1.39], [-0.02, 1.56, 1.39], [-1.4, 3.92, 1.41], [-2.72, 6.32, 1.41], [-1.34, 8.67, 1.41], [2.7, 1.57, 1.37], [1.32, 3.9, 1.4], [0.0, 6.28, 1.45], [1.4, 8.61, 1.4], [5.46, 1.56, 1.37], [4.06, 3.9, 1.37], [2.74, 6.24, 1.41], [4.09, 8.61, 1.39], [8.16, 1.55, 1.37], [6.78, 3.94, 1.38], [5.44, 6.29, 1.37], [-2.71, 7.86, 3.6], [1.35, 0.79, 3.59], [-0.03, 3.14, 3.6], [-1.37, 5.5, 3.62], [0.0, 7.85, 3.62], [4.08, 0.8, 3.6], [2.71, 3.13, 3.6], [1.36, 5.48, 3.62], [2.73, 7.82, 3.62], [6.79, 0.78, 3.6], [5.44, 3.14, 3.58], [4.08, 5.48, 3.6], [5.44, 7.84, 3.59], [9.51, 0.77, 3.59], [8.14, 3.13, 3.6], [6.8, 5.49, 3.6], [-1.35, 7.06, 5.85], [2.72, 0.0, 5.82], [1.35, 2.34, 5.81], [-0.01, 4.71, 5.85], [1.34, 7.04, 5.86], [5.45, -0.01, 5.83], [4.07, 2.34, 5.84], [2.7, 4.68, 5.84], [4.08, 7.05, 5.82], [8.17, -0.0, 5.82], [6.79, 2.36, 5.82], [5.43, 4.7, 5.82], [6.8, 7.07, 5.82], [10.88, -0.0, 5.82], [9.52, 2.36, 5.81], [8.15, 4.72, 5.83], [2.73, 6.23, 8.01], [4.12, -0.76, 8.0], [1.36, 3.87, 8.01], [6.83, -0.78, 8.01], [5.48, 1.57, 8.04], [4.08, 3.88, 8.04], [5.42, 6.25, 8.04], [9.53, -0.81, 8.04], [8.15, 1.58, 8.04], [6.78, 3.94, 8.04], [8.12, 6.31, 8.01], [12.24, -0.76, 8.04], [10.84, 1.56, 8.03], [9.48, 3.93, 8.0], [1.25, 5.5, 10.07], [0.04, 7.73, 10.07], [4.17, 0.76, 10.34], [2.69, 3.06, 10.32], [4.02, 5.43, 10.32], [2.73, 7.76, 10.26], [6.86, 0.76, 10.34], [5.43, 3.13, 10.34], [6.78, 5.55, 10.32], [5.46, 7.85, 10.34], [9.51, 0.74, 10.34], [8.14, 3.2, 10.3], [-1.29, 5.58, 10.06], [-2.66, 7.9, 10.26], [1.32, 0.79, 10.36], [-0.06, 3.16, 10.26], [2.73, 1.53, 8.08]], "top_of_the_easiest_route_A": [[10.06, 3.41, 18.51], [12.15, 1.18, 18.54], [2.07, 4.09, 18.52], [14.24, -1.0, 18.51], [4.22, 1.89, 18.58], [4.96, 4.81, 18.58], [-0.0, 6.28, 18.48], [6.3, -0.26, 18.52], [7.12, 2.71, 18.58], [7.94, 5.58, 18.52], [8.32, -2.42, 18.51], [9.21, 0.51, 18.54], [11.26, -1.7, 18.54], [8.82, 2.23, 19.69], [10.87, -0.0, 19.68], [11.68, 2.86, 19.7], [12.95, -2.13, 19.7], [2.96, 0.66, 19.69], [3.66, 3.53, 19.69], [9.62, 5.13, 19.69], [5.07, -1.48, 19.69], [5.98, 1.4, 19.69], [6.66, 4.48, 19.69], [1.62, 5.77, 19.69], [8.0, -0.73, 19.7], [4.53, 6.53, 19.69], [-0.0, 6.28, 21.84], [4.01, -0.76, 21.88], [2.68, 1.65, 21.89], [1.41, 3.98, 21.88], [2.77, 6.32, 21.88], [6.72, -0.77, 21.88], [5.36, 1.6, 22.01], [4.14, 3.97, 22.01], [5.53, 6.27, 21.89], [9.54, -0.8, 21.83], [8.1, 1.49, 21.89], [6.81, 3.85, 22.01], [8.18, 6.21, 21.88], [12.23, -0.75, 21.83], [10.84, 1.55, 21.83], [9.53, 3.86, 21.88], [7.49, 7.18, 12.51], [9.6, 4.92, 12.5], [4.88, -1.46, 12.51], [0.87, 2.85, 12.51], [1.68, 5.84, 12.49], [7.91, -0.72, 12.48], [2.88, 0.68, 12.5], [3.78, 3.57, 12.52], [4.63, 6.41, 12.22], [10.84, -0.03, 12.51], [5.81, 1.42, 12.46], [6.67, 4.28, 12.46], [8.76, 2.1, 12.48], [-1.71, 6.68, 13.63], [0.43, 4.56, 13.62], [1.21, 7.49, 13.61], [2.51, 2.35, 13.68], [3.33, 5.29, 13.58], [9.59, -1.24, 13.61], [4.58, 0.22, 13.66], [5.42, 3.1, 13.65], [6.22, 5.98, 13.63], [12.51, -0.54, 13.65], [7.5, 0.96, 13.67], [8.34, 3.81, 13.68], [10.46, 1.67, 13.65], [7.93, 5.52, 14.85], [10.03, 3.35, 14.86], [-0.02, 6.25, 14.82], [12.12, 1.16, 14.88], [2.08, 4.07, 14.85], [2.93, 6.98, 14.82], [3.32, -1.01, 14.87], [4.18, 1.89, 14.87], [4.99, 4.81, 14.83], [11.24, -1.73, 14.84], [6.26, -0.27, 14.84], [7.09, 2.64, 14.85], [9.18, 0.48, 14.87], [9.61, 5.05, 16.08], [11.71, 2.88, 16.09], [1.67, 5.78, 16.06], [2.92, 0.69, 16.1], [3.76, 3.6, 16.1], [4.57, 6.5, 16.08], [5.01, -1.47, 16.08], [5.85, 1.44, 16.1], [6.67, 4.33, 16.1], [12.94, -2.2, 16.08], [7.93, -0.74, 16.08], [8.78, 2.17, 16.1], [10.86, -0.03, 16.09], [8.36, 3.87, 17.34], [10.46, 1.69, 17.32], [0.42, 4.58, 17.32], [12.54, -0.51, 17.31], [2.51, 2.39, 17.33], [3.33, 5.3, 17.32], [9.19, 6.74, 17.33], [4.61, 0.22, 17.34], [5.43, 3.14, 17.37], [6.24, 6.03, 17.32], [6.69, -1.94, 17.32], [7.54, 0.97, 17.33], [9.6, -1.21, 17.3], [-4.07, 8.68, 1.38], [-0.01, 1.58, 1.38], [-1.4, 3.94, 1.41], [-2.71, 6.34, 1.41], [-1.32, 8.69, 1.41], [2.72, 1.59, 1.37], [1.33, 3.92, 1.41], [0.01, 6.3, 1.45], [1.41, 8.63, 1.41], [5.47, 1.59, 1.37], [4.08, 3.92, 1.37], [2.75, 6.26, 1.41], [4.11, 8.64, 1.38], [8.17, 1.58, 1.37], [6.79, 3.96, 1.37], [5.45, 6.31, 1.38], [-2.7, 7.9, 3.62], [1.38, 0.82, 3.58], [0.0, 3.17, 3.61], [-1.37, 5.53, 3.61], [0.04, 7.9, 3.62], [4.1, 0.84, 3.61], [2.73, 3.17, 3.59], [1.38, 5.51, 3.61], [2.76, 7.87, 3.6], [6.82, 0.82, 3.6], [5.45, 3.17, 3.6], [4.12, 5.52, 3.59], [5.47, 7.88, 3.6], [9.53, 0.81, 3.6], [8.16, 3.17, 3.61], [6.81, 5.53, 3.6], [-1.33, 7.12, 5.79], [2.75, 0.06, 5.82], [1.38, 2.39, 5.83], [0.02, 4.75, 5.81], [1.41, 7.1, 5.8], [5.48, 0.06, 5.82], [4.1, 2.4, 5.84], [2.74, 4.74, 5.82], [4.12, 7.09, 5.82], [8.21, 0.05, 5.82], [6.82, 2.42, 5.84], [5.44, 4.76, 5.83], [6.82, 7.12, 5.84], [10.91, 0.05, 5.83], [9.54, 2.41, 5.83], [8.16, 4.78, 5.83], [0.03, 6.37, 7.96], [4.16, -0.69, 8.03], [2.78, 1.62, 8.06], [2.76, 6.31, 7.99], [6.88, -0.73, 8.0], [5.5, 1.64, 8.06], [4.1, 3.95, 8.05], [5.46, 6.3, 8.1], [9.56, -0.78, 8.06], [8.17, 1.65, 8.06], [6.78, 4.0, 8.07], [8.2, 6.37, 8.01], [12.29, -0.7, 8.04], [10.87, 1.62, 8.05], [9.49, 4.0, 8.02], [1.34, 5.46, 10.14], [0.15, 7.9, 10.19], [4.2, 0.94, 10.33], [2.57, 3.19, 10.23], [2.85, 7.76, 10.28], [6.92, 0.77, 10.28], [4.87, 4.4, 10.54], [7.0, 5.74, 10.3], [5.53, 7.96, 10.31], [9.54, 0.79, 10.36], [8.09, 3.24, 10.3], [-1.27, 5.64, 10.19], [-2.58, 8.08, 10.36], [1.37, 0.89, 10.4], [-0.15, 3.21, 10.36], [1.34, 3.94, 7.99]]}, "notes_on_the_results": {"doubts": ["For Al in place of Ir, with one Ir vacancy, at the interface: the host can rebuild around it into a structure that is 0.87 eV lower in r²SCAN, at the relaxations' settings. That was set aside, so its forms here are only metastable, and a route through rebuilt ones might have a lower top."]}, "run_times": ["search for forms and paths on the learned potential PET-MAD, 20 runs (107 to 187 atoms): 2 to 2,047 s each on 8 vCPUs (AMD EPYC, Intel Xeon).", "search for forms and paths on the learned potential PET-MAD, 2 runs (186 to 188 atoms): 6,281 to 10,812 s each on 16 vCPUs (AMD EPYC, Intel Xeon).", "force constants on the learned potential PET-MAD, from which DFT's optimiser starts, 27 runs (186 to 187 atoms): 58 to 352 s each on 8 vCPUs (AMD EPYC, Intel Xeon).", "r²SCAN relaxations of forms, paths and saddles in the DFT code, 28 runs (186 to 187 atoms): 18 to 260 s each on one H100.", "r²SCAN single point, with a search for lower electronic states, in the DFT code, 14 runs (108 to 187 atoms): 49 to 127 s each on one H100.", "PBEsol stresses of the perfect crystal, for its lattice, in the DFT code (1 atoms): 5 s on 16 vCPUs (AMD EPYC).", "PBEsol single point, with a search for lower electronic states, in the DFT code, 8 runs (107 to 187 atoms): 22 to 53 s each on one H100.", "RPBE stresses of the perfect crystal, for its lattice, in the DFT code (1 atoms): 5 s on 16 vCPUs (AMD EPYC).", "RPBE single point, with a search for lower electronic states, in the DFT code, 8 runs (107 to 187 atoms): 23 to 54 s each on one H100.", "r²SCAN relaxations of forms, paths and saddles in the DFT code (186 atoms): 1,812 s on 16 vCPUs (AMD EPYC).", "r²SCAN single point, with a search for lower electronic states, in the DFT code, 2 runs (108 to 187 atoms): 49 to 126 s each on one H200.", "PBEsol single point, with a search for lower electronic states, in the DFT code, 2 runs (108 to 187 atoms): 20 to 70 s each on one H200.", "RPBE single point, with a search for lower electronic states, in the DFT code, 2 runs (108 to 187 atoms): 27 to 78 s each on one H200.", "r²SCAN relaxations of forms, paths and saddles in the DFT code, 5 runs (107 to 108 atoms): 408 to 703 s each on 8 vCPUs (AMD EPYC 9755).", "r²SCAN single point, with a search for lower electronic states, in the DFT code, 4 runs (107 atoms): 439 to 710 s each on 16 vCPUs (AMD EPYC, AMD EPYC 9755, Intel Xeon, Intel Xeon 6975P-C)."]}